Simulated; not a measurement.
{"material": "Fm-3m CaTe(100) on P4₂/nmc ZrO₂(001)", "family": "junctions of semiconductors and insulators", "design": {"substrate": "ZrO2 P4_2/nmc", "film": "CaTe", "fit": 1}, "method": "One abrupt interface between two stoichiometric slabs in vacuum, at 0 K, with the film strained to the substrate. Indices are on the axes of each space group's standard setting. Each crystal was relaxed beforehand in r²SCAN+rVV10 in VASP. The learned potential PET-MAD ranked its faces and endings, and with D3 chose the arrangement, and but for magnetic metals and some other magnets set the film's thinning and inner displacements and each slab's far face, which DFT holds as they are. r²SCAN+rVV10 in our DFT code (PAW, 480 eV, dipole correction) relaxed up to 6 Å on each side of the interface, and the same atoms of each slab alone, for up to three pairs of endings. The values are those of the pair with the highest work of separation less the cost of its two cuts, which is the potential's less what the bare slabs gain in DFT. Band edges are those of the unstrained bulk crystals in HSE06, plus any spin–orbit shift from r²SCAN in VASP, lined up by the atoms' potentials in each slab's middle, and followed to the interface along any field there.", "check_against_measurements": {"summary": "The valence offsets were compared with published measurements on 103 pairs, whatever face was measured, and the conduction offsets on 40, many of them derived from measured gaps. They were 0.91 and 0.93 eV off (root mean square). Half of the valence offsets were within 0.38 eV, but 19 missed by over 1 eV, and the worst by 3.9 eV. Sorted afterwards, those with a face that is said to be made neutral by a partly filled plane, or with a warning of a field, did no better than predicting no change, and those with a gap of over 6 eV were about 1.2 eV off. The work and the dipole are unchecked. About a fifth of the library was added after this comparison: most of its magnets, ordered alloys and semimetals, every crystal of over 24 atoms, and those with Pr, Nd or a noble gas.", "properties": {"valence offset": {"bar": "missed, with a mean error in a change of 0.92 eV, against a bar of 0.35 and 1.76 for predicting no change", "least_change_taken_as_resolved": "0.95 eV"}, "conduction offset": {"bar": "missed, with a mean error in a change of 0.70 eV, against a bar of 0.35 and 1.42 for predicting no change", "least_change_taken_as_resolved": "0.95 eV"}}}, "known_limit": "Our DFT code often warns that a k-mesh, which is shifted off Γ, lacks the crystal's symmetry. For 107 bulk crystals with that warning, the HSE06 gaps were within 0.1 eV of VASP's. Its effect on the slabs is untested.", "warnings": ["Nothing tests how far the two crystals would react in time, or whether this interface could be grown. Other faces, endings or oxygen contents can give very different values."], "substrate": {"formula": "ZrO2", "space_group": "P4_2/nmc", "lattice_lengths_A": [3.596, 3.596, 5.201], "face": "(001)", "cells_in_the_ending": 1, "outer_planes_before_relaxing": "O, Zr at 1.0 Å, O at 2.1 Å, O at 2.6 Å", "on_the_relaxed_bare_face": "each element's outermost atom lies at a depth of 0.0 Å for O and 0.9 Å for Zr", "hse06_gap_eV": 5.69, "r2scan_rvv10_gap_without_spin_orbit_coupling_eV": 4.58, "spin_orbit_coupling_included": true, "bare_ionisation_energy_eV": 8.88, "bare_electron_affinity_eV": 3.19}, "film": {"formula": "CaTe", "space_group": "Fm-3m", "lattice_lengths_A": [6.36, 6.36, 6.36], "face": "(100)", "cells_in_the_ending": 1, "outer_planes_before_relaxing": "CaTe, CaTe at 3.2 Å", "on_the_relaxed_bare_face": "each element's outermost atom lies at a depth of 0.0 Å for Te and 0.2 Å for Ca", "note": "The lattice lengths are the unstrained crystal's, and the bare levels the strained film's.", "hse06_gap_eV": 2.02, "r2scan_rvv10_gap_without_spin_orbit_coupling_eV": 1.9, "spin_orbit_coupling_included": true, "bare_ionisation_energy_eV": 4.68, "bare_electron_affinity_eV": 2.66}, "fit": "5 cells of CaTe(100) on 8 of ZrO₂(001), with [031] along [110], in 103.4 Å² and 228 atoms; the film is strained by +1.1% and +1.1% in the plane and −0.2% along its normal", "values": {"valence_offset_eV": 3.9, "conduction_offset_eV": 0.24, "work_of_separation_J_per_m2": 0.63, "shortest_distance_across_A": 2.31, "interface_dipole_eV": -0.3, "alignment": "staggered (type II), with the lower conduction edge in ZrO₂ and the higher valence edge in CaTe"}, "standard_errors": {}, "definitions": {"valence_offset_eV": "The film's valence edge less the substrate's.", "conduction_offset_eV": "The film's conduction edge less the substrate's.", "work_of_separation_J_per_m2": "The energy to part the interface into two relaxed slabs, with the film still strained.", "shortest_distance_across_A": "The shortest distance between an atom of the substrate and one of the film.", "interface_dipole_eV": "How far joining raises the film's levels against the substrate's, from where a common vacuum level puts them."}, "search": ["the learned potential PET-MAD, with D3's dispersion, relaxed 32 placings, and has a work of separation of 0.75 J/m² for this one", "ZrO₂ ends, before relaxing and in one cell of its face, in O, Zr at 1.0 Å, O at 2.1 Å, O at 2.6 Å", "CaTe ends, before relaxing and in one cell of its face, in CaTe, CaTe at 3.2 Å"], "other_endings": [], "bonding": "shortest distance across 2.31 Å (Ca–O, the film's atom first); contacts within 1.17 times their covalent radii and 0.7 Å of both atoms' shortest: Ca–O 7.7 per nm² at 2.31–2.68 Å, Te–Zr 3.9 per nm² at 3.02–3.16 Å", "structure": {"cell_A": [[7.192, 7.192, 0.0], [-7.192, 7.192, 0.0], [0.0, 0.0, 50.4]], "symbols": "O Zr O O Zr O O Zr O O Zr O O Zr O O Zr O O Zr O O Zr O O Zr O O Zr O O Zr O O Zr O O Zr O O Zr O O Zr O O Zr O O Zr O O Zr O O Zr O O Zr O O Zr O O Zr O O Zr O O Zr O O Zr O O Zr O O Zr O O Zr O O Zr O O Zr O O Zr O O Zr O O Zr O O Zr O O Zr O O Zr O O Zr O O Zr O O Zr O O Zr O O Zr O O Zr O O Zr O O Zr O O Zr O O Zr O O Zr O O Zr O O Zr O O Zr O O Zr O O Zr O O Zr O O Zr O O Zr O O Zr O Ca Te Ca Te Ca Te Ca Te Ca Te Ca Te Ca Te Ca Te Ca Te Ca Te Ca Te Ca Te Ca Te Ca Te Ca Te Ca Te Ca Te Ca Te Ca Te Ca Te Ca Te Ca Te Ca Te Ca Te Ca Te Ca Te Ca Te Ca Te Ca Te Ca Te", "substrate_atoms": 168, "positions_from_the_learned_potential_A": [[-1.82, 3.6, 7.31], [-1.81, 5.4, 8.26], [-3.61, 5.4, 9.19], [-1.81, 3.6, 9.93], [3.58, 10.79, 10.9], [-3.6, 5.4, 11.9], [-1.8, 3.6, 12.51], [-1.8, 5.39, 13.52], [-3.6, 5.39, 14.56], [-1.8, 3.6, 15.08], [-3.6, 3.6, 16.12], [-3.6, 5.39, 17.16], [-1.8, 3.6, 17.68], [-1.8, 5.39, 18.72], [-3.62, 5.38, 19.76], [-1.81, 3.59, 20.35], [3.59, 10.79, 21.35], [-3.44, 5.41, 22.3], [-2.03, 3.46, 23.19], [-1.9, 5.37, 23.88], [-3.52, 5.62, 25.01], [-1.82, 7.2, 7.31], [-1.81, 9.0, 8.26], [-3.61, 9.0, 9.19], [-1.81, 7.2, 9.93], [-3.61, 7.19, 10.9], [-3.6, 8.99, 11.9], [-1.8, 7.19, 12.51], [-1.8, 8.99, 13.52], [-3.6, 8.99, 14.56], [-1.8, 7.19, 15.08], [-3.6, 7.19, 16.12], [-3.6, 8.99, 17.16], [-1.8, 7.19, 17.68], [-1.8, 8.99, 18.72], [-3.6, 9.1, 19.77], [-1.87, 7.23, 20.34], [-3.58, 7.23, 21.42], [-3.48, 9.09, 22.4], [-1.67, 7.23, 23.02], [-1.58, 9.15, 23.68], [-2.99, 9.61, 24.96], [-5.41, 7.2, 7.31], [1.78, 1.8, 8.26], [-0.02, 1.81, 9.19], [-5.41, 7.2, 9.93], [7.17, 7.19, 10.9], [-0.01, 1.8, 11.9], [-5.4, 7.19, 12.51], [1.8, 1.8, 13.52], [-0.0, 1.8, 14.56], [-5.39, 7.19, 15.08], [0.0, 0.0, 16.12], [-0.0, 1.8, 17.16], [-5.39, 7.19, 17.68], [1.8, 1.8, 18.72], [-0.01, 1.77, 19.77], [-5.35, 7.3, 20.39], [-0.01, 0.03, 21.24], [-0.48, 1.64, 22.33], [-5.06, 7.3, 23.34], [-5.0, 9.06, 24.27], [0.2, 1.48, 24.89], [1.78, 3.6, 7.31], [1.78, 5.4, 8.26], [-0.02, 5.4, 9.19], [1.78, 3.6, 9.93], [-0.02, 3.6, 10.9], [-0.01, 5.4, 11.9], [1.8, 3.6, 12.51], [1.8, 5.39, 13.52], [-0.0, 5.39, 14.56], [1.8, 3.6, 15.08], [-0.0, 3.6, 16.12], [-0.0, 5.39, 17.16], [1.8, 3.6, 17.68], [1.8, 5.39, 18.72], [-0.01, 5.5, 19.71], [1.74, 3.59, 20.34], [-0.02, 3.42, 21.36], [-0.19, 5.27, 22.22], [1.51, 3.31, 23.0], [1.45, 5.27, 23.7], [-0.13, 5.08, 24.9], [1.78, 7.2, 7.31], [1.78, 9.0, 8.26], [-0.02, 9.0, 9.19], [1.78, 7.2, 9.93], [-0.02, 7.19, 10.9], [-0.01, 8.99, 11.9], [1.8, 7.19, 12.51], [1.8, 8.99, 13.52], [-0.0, 8.99, 14.56], [1.8, 7.19, 15.08], [-0.0, 7.19, 16.12], [-0.0, 8.99, 17.16], [1.8, 7.19, 17.68], [1.8, 8.99, 18.72], [0.01, 8.8, 19.69], [1.84, 7.12, 20.35], [-0.01, 7.2, 21.26], [0.05, 9.14, 22.21], [1.48, 7.19, 23.02], [1.77, 9.03, 23.88], [-0.01, 9.35, 24.89], [1.78, 10.8, 7.31], [1.78, 12.59, 8.26], [-0.02, 12.6, 9.19], [1.78, 10.8, 9.93], [-0.02, 10.79, 10.9], [-0.01, 12.59, 11.9], [1.8, 10.79, 12.51], [1.8, 12.59, 13.52], [-0.0, 12.59, 14.56], [1.8, 10.79, 15.08], [-0.0, 10.79, 16.12], [-0.0, 12.59, 17.16], [1.8, 10.79, 17.68], [1.8, 12.59, 18.72], [0.01, 12.64, 19.78], [1.77, 10.78, 20.35], [0.03, 11.02, 21.39], [0.36, 12.8, 22.35], [1.84, 10.95, 23.17], [1.59, 12.67, 24.18], [-0.34, 12.89, 24.89], [-1.82, 10.8, 7.31], [5.38, 5.4, 8.26], [3.58, 5.4, 9.19], [-1.81, 10.8, 9.93], [3.58, 3.6, 10.9], [3.59, 5.4, 11.9], [-1.8, 10.79, 12.51], [5.39, 5.39, 13.52], [3.6, 5.39, 14.56], [-1.8, 10.79, 15.08], [3.6, 3.6, 16.12], [3.6, 5.39, 17.16], [-1.8, 10.79, 17.68], [5.39, 5.39, 18.72], [3.61, 5.3, 19.76], [-1.71, 10.79, 20.31], [-3.56, 10.81, 21.23], [3.33, 5.32, 22.39], [-1.69, 11.1, 22.92], [4.87, 5.34, 24.26], [2.88, 4.9, 24.98], [5.38, 7.2, 7.31], [5.38, 9.0, 8.26], [3.58, 9.0, 9.19], [5.38, 7.2, 9.93], [3.58, 7.19, 10.9], [3.59, 8.99, 11.9], [5.39, 7.19, 12.51], [5.39, 8.99, 13.52], [3.6, 8.99, 14.56], [5.39, 7.19, 15.08], [3.6, 7.19, 16.12], [3.6, 8.99, 17.16], [5.39, 7.19, 17.68], [5.39, 8.99, 18.72], [3.61, 8.98, 19.76], [5.34, 7.1, 20.39], [3.57, 7.18, 21.4], [3.29, 8.98, 22.29], [4.93, 7.1, 23.33], [-1.71, 1.73, 24.16], [3.39, 8.8, 25.0], [1.38, 11.53, 42.93], [7.13, 7.21, 43.09], [7.15, 7.22, 39.9], [1.39, 11.53, 39.85], [1.38, 11.53, 36.71], [7.14, 7.21, 36.71], [7.14, 7.21, 33.53], [1.38, 11.53, 33.53], [1.36, 11.54, 30.32], [7.14, 7.22, 30.37], [7.13, 7.21, 26.89], [1.42, 11.49, 27.17], [-1.49, 2.9, 42.93], [-2.93, 5.77, 43.09], [-2.92, 5.78, 39.9], [-1.49, 2.9, 39.85], [-1.49, 2.9, 36.71], [-2.93, 5.78, 36.71], [-2.93, 5.78, 33.53], [-1.49, 2.9, 33.53], [-1.47, 2.88, 30.32], [-2.95, 5.77, 30.42], [-3.02, 5.77, 27.24], [-1.53, 2.94, 27.16], [-0.05, 7.21, 42.93], [-1.5, 10.09, 43.09], [-1.48, 10.09, 39.9], [-0.05, 7.22, 39.85], [-0.05, 7.21, 36.71], [-1.49, 10.09, 36.71], [-1.49, 10.09, 33.53], [-0.05, 7.21, 33.53], [-0.05, 7.21, 30.38], [-1.51, 10.09, 30.35], [-1.46, 9.92, 26.98], [-0.06, 7.22, 27.36], [4.26, 5.77, 42.93], [2.82, 8.65, 43.09], [2.83, 8.66, 39.9], [4.26, 5.78, 39.85], [4.26, 5.78, 36.71], [2.82, 8.65, 36.71], [2.82, 8.65, 33.53], [4.26, 5.78, 33.53], [4.31, 5.76, 30.38], [2.85, 8.66, 30.41], [2.92, 8.65, 27.24], [4.45, 5.8, 27.3], [-4.37, 8.65, 42.93], [1.38, 4.34, 43.09], [1.39, 4.34, 39.9], [-4.37, 8.66, 39.85], [-4.37, 8.65, 36.71], [1.38, 4.34, 36.71], [1.38, 4.34, 33.53], [-4.37, 8.65, 33.53], [-4.41, 8.66, 30.38], [1.4, 4.34, 30.35], [1.36, 4.52, 27.0], [-4.55, 8.63, 27.28]], "relaxed_positions_A": [[-1.82, 3.6, 7.31], [-1.81, 5.4, 8.26], [-3.61, 5.4, 9.19], [-1.81, 3.6, 9.93], [3.58, 10.79, 10.9], [-3.6, 5.4, 11.9], [-1.8, 3.6, 12.51], [-1.8, 5.39, 13.52], [-3.6, 5.39, 14.56], [-1.8, 3.6, 15.08], [-3.6, 3.6, 16.12], [-3.6, 5.39, 17.16], [-1.8, 3.6, 17.68], [-1.8, 5.39, 18.72], [-3.62, 5.35, 19.73], [-1.79, 3.58, 20.33], [3.59, 10.78, 21.33], [-3.41, 5.39, 22.28], [-1.95, 3.43, 23.15], [-1.89, 5.34, 23.89], [-3.51, 5.6, 24.99], [-1.82, 7.2, 7.31], [-1.81, 9.0, 8.26], [-3.61, 9.0, 9.19], [-1.81, 7.2, 9.93], [-3.61, 7.19, 10.9], [-3.6, 8.99, 11.9], [-1.8, 7.19, 12.51], [-1.8, 8.99, 13.52], [-3.6, 8.99, 14.56], [-1.8, 7.19, 15.08], [-3.6, 7.19, 16.12], [-3.6, 8.99, 17.16], [-1.8, 7.19, 17.68], [-1.8, 8.99, 18.72], [-3.6, 9.12, 19.73], [-1.88, 7.24, 20.33], [-3.57, 7.22, 21.46], [-3.46, 9.1, 22.37], [-1.67, 7.22, 22.99], [-1.56, 9.15, 23.66], [-2.94, 9.69, 24.94], [-5.41, 7.2, 7.31], [1.78, 1.8, 8.26], [-0.02, 1.81, 9.19], [-5.41, 7.2, 9.93], [7.17, 7.19, 10.9], [-0.01, 1.8, 11.9], [-5.4, 7.19, 12.51], [1.8, 1.8, 13.52], [0.0, 1.8, 14.56], [-5.39, 7.19, 15.08], [0.0, 0.0, 16.12], [0.0, 1.8, 17.16], [-5.39, 7.19, 17.68], [1.8, 1.8, 18.72], [-0.01, 1.74, 19.75], [-5.33, 7.29, 20.37], [-0.01, 0.01, 21.21], [-0.47, 1.59, 22.32], [-4.99, 7.29, 23.36], [-4.99, 9.06, 24.29], [0.24, 1.41, 24.86], [1.78, 3.6, 7.31], [1.78, 5.4, 8.26], [-0.02, 5.4, 9.19], [1.78, 3.6, 9.93], [-0.02, 3.6, 10.9], [-0.01, 5.4, 11.9], [1.8, 3.6, 12.51], [1.8, 5.39, 13.52], [0.0, 5.39, 14.56], [1.8, 3.6, 15.08], [0.0, 3.6, 16.12], [0.0, 5.39, 17.16], [1.8, 3.6, 17.68], [1.8, 5.39, 18.72], [-0.02, 5.55, 19.68], [1.72, 3.58, 20.33], [-0.04, 3.38, 21.41], [-0.15, 5.27, 22.19], [1.49, 3.29, 23.01], [1.45, 5.27, 23.69], [-0.12, 5.1, 24.87], [1.78, 7.2, 7.31], [1.78, 9.0, 8.26], [-0.02, 9.0, 9.19], [1.78, 7.2, 9.93], [-0.02, 7.19, 10.9], [-0.01, 8.99, 11.9], [1.8, 7.19, 12.51], [1.8, 8.99, 13.52], [0.0, 8.99, 14.56], [1.8, 7.19, 15.08], [0.0, 7.19, 16.12], [0.0, 8.99, 17.16], [1.8, 7.19, 17.68], [1.8, 8.99, 18.72], [0.01, 8.79, 19.67], [1.86, 7.12, 20.33], [-0.01, 7.19, 21.25], [0.05, 9.13, 22.18], [1.54, 7.19, 22.99], [1.79, 9.05, 23.9], [-0.0, 9.35, 24.86], [1.78, 10.8, 7.31], [1.78, 12.59, 8.26], [-0.02, 12.6, 9.19], [1.78, 10.8, 9.93], [-0.02, 10.79, 10.9], [-0.01, 12.59, 11.9], [1.8, 10.79, 12.51], [1.8, 12.59, 13.52], [0.0, 12.59, 14.56], [1.8, 10.79, 15.08], [0.0, 10.79, 16.12], [0.0, 12.59, 17.16], [1.8, 10.79, 17.68], [1.8, 12.59, 18.72], [0.01, 12.65, 19.76], [1.77, 10.79, 20.33], [0.04, 11.03, 21.41], [0.38, 12.81, 22.34], [1.83, 10.95, 23.15], [1.58, 12.67, 24.2], [-0.36, 12.87, 24.85], [-1.82, 10.8, 7.31], [5.38, 5.4, 8.26], [3.58, 5.4, 9.19], [-1.81, 10.8, 9.93], [3.58, 3.6, 10.9], [3.59, 5.4, 11.9], [-1.8, 10.79, 12.51], [5.39, 5.39, 13.52], [3.6, 5.39, 14.56], [-1.8, 10.79, 15.08], [3.6, 3.6, 16.12], [3.6, 5.39, 17.16], [-1.8, 10.79, 17.68], [5.39, 5.39, 18.72], [3.61, 5.26, 19.73], [-1.7, 10.79, 20.28], [-3.56, 10.8, 21.21], [3.32, 5.29, 22.36], [-1.66, 11.1, 22.89], [4.86, 5.3, 24.29], [2.85, 4.86, 24.98], [5.38, 7.2, 7.31], [5.38, 9.0, 8.26], [3.58, 9.0, 9.19], [5.38, 7.2, 9.93], [3.58, 7.19, 10.9], [3.59, 8.99, 11.9], [5.39, 7.19, 12.51], [5.39, 8.99, 13.52], [3.6, 8.99, 14.56], [5.39, 7.19, 15.08], [3.6, 7.19, 16.12], [3.6, 8.99, 17.16], [5.39, 7.19, 17.68], [5.39, 8.99, 18.72], [3.61, 9.01, 19.73], [5.31, 7.09, 20.38], [3.54, 7.17, 21.46], [3.31, 8.99, 22.28], [4.89, 7.08, 23.37], [-1.68, 1.71, 24.19], [3.41, 8.81, 24.99], [1.41, 11.53, 42.9], [7.16, 7.22, 43.06], [7.17, 7.22, 39.87], [1.41, 11.54, 39.82], [1.41, 11.53, 36.68], [7.16, 7.22, 36.68], [7.16, 7.22, 33.5], [1.41, 11.53, 33.5], [1.38, 11.54, 30.33], [7.16, 7.22, 30.31], [7.16, 7.21, 26.95], [1.45, 11.47, 27.1], [-1.47, 2.9, 42.9], [-2.91, 5.78, 43.06], [-2.9, 5.78, 39.87], [-1.47, 2.91, 39.82], [-1.47, 2.9, 36.68], [-2.91, 5.78, 36.68], [-2.91, 5.78, 33.5], [-1.47, 2.9, 33.5], [-1.44, 2.89, 30.33], [-2.93, 5.78, 30.36], [-3.02, 5.78, 27.24], [-1.5, 2.96, 27.09], [-0.03, 7.22, 42.9], [-1.47, 10.09, 43.06], [-1.46, 10.1, 39.87], [-0.03, 7.22, 39.82], [-0.03, 7.22, 36.68], [-1.47, 10.09, 36.68], [-1.47, 10.09, 33.5], [-0.03, 7.22, 33.5], [-0.03, 7.22, 30.38], [-1.49, 10.09, 30.28], [-1.44, 9.91, 26.98], [-0.03, 7.23, 27.32], [4.28, 5.78, 42.9], [2.84, 8.65, 43.06], [2.85, 8.66, 39.87], [4.29, 5.78, 39.82], [4.28, 5.78, 36.68], [2.85, 8.66, 36.68], [2.85, 8.66, 33.5], [4.28, 5.78, 33.5], [4.32, 5.77, 30.4], [2.87, 8.66, 30.37], [2.96, 8.64, 27.25], [4.49, 5.78, 27.27], [-4.35, 8.65, 42.9], [1.4, 4.34, 43.06], [1.41, 4.34, 39.87], [-4.34, 8.66, 39.82], [-4.35, 8.66, 36.68], [1.41, 4.34, 36.68], [1.41, 4.34, 33.5], [-4.35, 8.66, 33.5], [-4.38, 8.67, 30.39], [1.42, 4.35, 30.29], [1.4, 4.55, 27.02], [-4.54, 8.65, 27.24]], "largest_force_eV_per_A": 0.053}, "run_times": ["structure search with the learned potential PET-MAD and D3 (228 atoms): 708 s on 16 vCPUs (AMD EPYC).", "r²SCAN+rVV10 potentials and edges of a bulk crystal in our DFT code, 2 runs (2 to 6 atoms): 4 s each on 16 vCPUs (AMD EPYC).", "HSE06 band edges of a bulk crystal in our DFT code, 2 runs (2 to 6 atoms): 4 to 6 s each on 16 vCPUs (AMD EPYC).", "r²SCAN+rVV10 relaxation of a slab in our DFT code, 3 runs (60 to 228 atoms): 43 to 1,406 s each on 16 vCPUs (AMD EPYC).", "r²SCAN+rVV10 single point of a slab in our DFT code, 3 runs (60 to 228 atoms): 28 to 247 s each on 16 vCPUs (AMD EPYC)."]}